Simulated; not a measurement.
{"property": "nucleation of a metal on a surface: a small cluster, flat against heaped", "metal": "Pt", "atoms": 4, "substrate": "bare TaC(100)", "series": ["Pt clusters on bare TaC(100), by the number of atoms", "Clusters of 4 atoms on bare TaC(100), by the metal", "Clusters of 4 Pt atoms, by the substrate"], "slab": "The slab was cut from the bulk crystal, with 4 atomic layers. The lowest 2 are held at the bulk's places. Its cell has 104 atoms. ", "method": "Plane-wave PAW DFT, with a dipole correction, a 3×3 k-mesh and 0.15 eV of Gaussian smearing, from which the energies are extrapolated to none. r²SCAN+rVV10 (cutoff 570 eV) chose the structures. RPBE (420 eV) and PBEsol (420 eV) relaxed those again wherever they give a value, with no wider search. All are on r²SCAN+rVV10's lattice. In the DFT code each final energy had a search for lower electronic states with collinear spins, which doesn't try every magnetic order. There is no spin–orbit, zero-point or thermal term, and no vibrations were calculated. The free atom is in each method's lowest state, which needn't be the real atom's.", "search": "The learned potentials PET-MAD-S v1.6.0 and PET-OMat-S v1.0.0 (with D3) and a third one relaxed 450 random, grown and altered starts, and any that split or came within 4.3 Å of its periodic image was dropped. r²SCAN+rVV10 at 450 eV on a 2×2 k-mesh shifted off Γ began to relax 18 of their low structures, and went on with 5, of which 2 had the full settings. A potential also chose some of the relaxations' steps, but every structure here ends on DFT's own forces (at most 0.06 eV/Å, or 0.08 in the other relaxed methods).", "definitions": "A cluster is heaped if an atom sits on top of others, or stands over 1.2 Å above one and clearly further from the slab, so an upright one counts. Any other is called flat, and can be tilted, puckered or even three-dimensional. Either may be a saddle. One under which a bond of the slab has parted counts apart, as reacted. Reactions, alloying and defects weren't searched for. But for their difference, the energies are of the lower of flat and heaped, and a positive binding is a gain.", "known_errors": "This method missed our own marks against measurements. In r²SCAN+rVV10, dimers' binding on metals had a median error of 47% (0.09 eV; always guessing the measured median gives 34%), too strong in 6 of 14, with the right sign in 10 of 11 changes over 0.1 eV. Lone atoms' binding, nearly all on metals, had a median error of 26% (0.53 eV; always guessing the measured median gives 15%), too strong in 21 of 26, with the right sign in 48 of 62 changes over 0.1 eV. Whether the flat cluster of six is the lower gave the observed wetting in 50 of 59 pairs, and wrongly said 'wets' in 9 and 'does not wet' in 0, while guessing that metals alone are wetted gets 50. No nitride, silica or passivated face was among these. A search of twice the effort from another seed, on 25 random pairs of this sort, ended over 0.1 eV lower for 8 of 129 structures and as much higher for 1 (by at most 1.2 eV, or 11% of that one's binding against free atoms). It found 6 forms that the first hadn't, and missed 3. With a denser mesh (and a metal one layer thicker) or a wider sheet, the binding per atom of 12 clusters of four against free atoms moved by at most 0.09 eV (2%). Heaped less flat moved by at most 0.11 eV (10% of its mean size), but for one case whose new search missed the lowest heap, by 2.0 eV.", "doubts": ["Some of these results are doubtful; see the notes after them."], "energies_eV": {"heaped less flat, for the whole cluster (positive if flat is lower)": {"r²SCAN+rVV10": 0.03, "RPBE": -0.18, "PBEsol": 0.13}, "binding per atom, against lone adatoms": {"r²SCAN+rVV10": 0.51, "RPBE": 0.41, "PBEsol": 0.54}, "binding of the last atom, against a lone adatom": {"r²SCAN+rVV10": 0.65, "RPBE": 0.64, "PBEsol": 0.65}, "energy per atom over the bulk metal": {"r²SCAN+rVV10": 0.53, "RPBE": 0.26, "PBEsol": 0.48}, "binding per atom, against free atoms": {"r²SCAN+rVV10": 5.58, "RPBE": 4.57, "PBEsol": 5.94}, "binding against two clusters, of 2 and 2 atoms": {"r²SCAN+rVV10": 0.65, "RPBE": 0.67, "PBEsol": 0.63}}, "agreement_on_the_sign": {"heaped less flat, for the whole cluster (positive if flat is lower)": "the methods disagree", "binding per atom, against lone adatoms": "all 3 methods agree"}, "structures_in_r²SCAN+rVV10": {"surface_cell_ang": [[11.35, 0.0], [0.0, 11.35]], "flat": {"shape": "a line", "raised_atoms": 0, "distances_between_neighbours_ang": [2.63, 2.68, 2.68], "each_atom's_nearest_in_the_slab_ang": ["C 2.04", "C 1.98", "C 1.98", "C 2.04"], "heights_over_the_clean_slab's_highest_atom_but_H_ang": [1.8, 1.81, 1.81, 1.8], "largest_move_of_a_slab_atom_but_H_ang": 0.15, "bader_charge_e": -1.82, "atoms'_Hirshfeld_moments_muB": [0.0, 0.0, 0.0, 0.0], "moment_of_the_cell_muB": 0.0, "work_function_eV": 4.36, "binding_within_the_cluster_lifted_off_and_frozen_eV": 7.1, "binding_of_that_frozen_cluster_to_the_slab_eV": 15.23, "distance_to_its_periodic_image_ang": 6.5, "atoms_from_its_middle_ang": ["Pt 3.32 -2.23 0.00", "Pt 1.09 -0.73 0.00", "Pt -1.09 0.73 0.00", "Pt -3.32 2.23 0.00"], "nearest_slab_atoms_ang": ["C -1.32 0.88 -1.96", "C 1.32 -0.88 -1.96", "C -3.99 2.66 -1.89", "C 3.99 -2.66 -1.89", "Ta -1.70 3.13 -1.91", "Ta 1.70 -3.13 -1.91", "Ta -3.55 0.37 -1.92", "Ta 3.55 -0.37 -1.92", "Ta 0.93 1.38 -1.90", "Ta -0.93 -1.38 -1.90"]}, "heaped": {"shape": "three-dimensional", "raised_atoms": 1, "distances_between_neighbours_ang": [2.57, 2.58, 2.58, 2.8, 2.81], "each_atom's_nearest_in_the_slab_ang": ["C 2.01", "C 1.95", "Ta 3.72", "C 2.01"], "heights_over_the_clean_slab's_highest_atom_but_H_ang": [1.81, 1.75, 3.59, 1.81], "largest_move_of_a_slab_atom_but_H_ang": 0.2, "bader_charge_e": -1.47, "atoms'_Hirshfeld_moments_muB": [0.0, 0.0, 0.0, 0.0], "moment_of_the_cell_muB": 0.0, "work_function_eV": 4.22, "binding_within_the_cluster_lifted_off_and_frozen_eV": 10.09, "binding_of_that_frozen_cluster_to_the_slab_eV": 12.2, "distance_to_its_periodic_image_ang": 7.8, "atoms_from_its_middle_ang": ["Pt 1.92 -0.23 -0.43", "Pt -0.30 1.48 -0.49", "Pt 0.06 -0.28 1.35", "Pt -1.68 -0.97 -0.43"], "nearest_slab_atoms_ang": ["C -0.31 1.58 -2.44", "C -2.08 -1.10 -2.39", "C 2.36 -0.22 -2.39", "Ta 0.16 -0.76 -2.33", "Ta -2.57 1.16 -2.35", "Ta 1.94 2.05 -2.34", "Ta -0.74 3.76 -2.36", "Ta -1.63 -3.33 -2.39", "Ta 2.79 -2.44 -2.39", "Ta -4.26 -1.54 -2.39", "Ta 4.53 0.22 -2.39"]}}, "lone_adatom": {"binding_against_the_free_atom_eV": {"r²SCAN+rVV10": 5.07, "RPBE": 4.15, "PBEsol": 5.4}, "in_r²SCAN+rVV10": {"each_atom's_nearest_in_the_slab_ang": ["C 1.98"], "heights_over_the_clean_slab's_highest_atom_but_H_ang": [1.79], "largest_move_of_a_slab_atom_but_H_ang": 0.13, "bader_charge_e": -0.59, "atoms'_Hirshfeld_moments_muB": [0.0], "moment_of_the_cell_muB": 0.0, "work_function_eV": 3.77}}, "free_atom's_unpaired_electrons": {"r²SCAN+rVV10": 2.0, "RPBE": 2.0, "PBEsol": 2.0}, "bulk_metal_cohesive_energy_eV": {"r²SCAN+rVV10": 6.11, "RPBE": 4.83, "PBEsol": 6.41}, "clean_slab_in_r²SCAN+rVV10": {"work_function_eV": 3.57}, "other_runs": "Those of the lone adatom, the clean slab and the other references are in this pair's record of two atoms, and each smaller cluster's in its own.", "notes_on_the_results": {"doubts": ["The program questioned the state or energy of the free atom in PBEsol (fractionally_occupied_shell)."]}, "run_times": ["relaxations with a learned potential, and not DFT, 5 runs (108 atoms): 1 to 20 s each on one shared H100.", "search for a cluster's structures on the learned potential PET-MAD-S v1.6.0 (108 atoms): 654 s on 8 vCPUs (AMD EPYC).", "search for a cluster's structures on the learned potential PET-OMat-S v1.0.0 (108 atoms): 458 s on 8 vCPUs (AMD EPYC).", "r²SCAN+rVV10 points of a first look at a cluster, in the DFT code, 8 runs (108 atoms): 134 to 525 s each on 8 vCPUs (AMD EPYC, AMD EPYC 9755, Intel Xeon).", "r²SCAN+rVV10 points of a first look at a cluster (first steps chosen on PET-MAD-S v1.6.0, corrected to them), in the DFT code, 4 runs (108 atoms): 185 to 567 s each on 8 vCPUs (AMD EPYC, Intel Xeon).", "r²SCAN+rVV10 points of a first look at a cluster (first steps chosen on PET-OMat-S v1.0.0, corrected to them), in the DFT code, 6 runs (108 atoms): 199 to 575 s each on 8 vCPUs (AMD EPYC, Intel Xeon).", "r²SCAN+rVV10 points that relax a cluster (first steps chosen on PET-MAD-S v1.6.0, corrected to them), in the DFT code (108 atoms): 340 s on 8 vCPUs (AMD EPYC).", "r²SCAN+rVV10 points that relax a cluster (first steps chosen on PET-OMat-S v1.0.0, corrected to them), in the DFT code (108 atoms): 932 s on 8 vCPUs (Intel Xeon).", "r²SCAN+rVV10 points that relax a cluster, with the search for lower states (first steps chosen on PET-OMat-S v1.0.0, corrected to them), in the DFT code, 2 runs (108 atoms): 1,657 to 1,808 s each on 32 vCPUs (AMD EPYC 9755, Intel Xeon).", "RPBE points that relax a cluster, with the search for lower states (first steps chosen on PET-OMat-S v1.0.0, corrected to them), in the DFT code, 2 runs (108 atoms): 510 to 618 s each on 32 vCPUs (AMD EPYC, AMD EPYC 9755).", "PBEsol points that relax a cluster, with the search for lower states (first steps chosen on PET-OMat-S v1.0.0, corrected to them), in the DFT code, 2 runs (108 atoms): 492 to 510 s each on 32 vCPUs (AMD EPYC, Intel Xeon).", "r²SCAN+rVV10 single points of a cluster lifted off its slab, with the search for lower states, in the DFT code, 2 runs (4 atoms): 312 to 1,140 s each on 8 vCPUs (AMD EPYC 9755, Intel Xeon)."]}